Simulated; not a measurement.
{"formula": "V7Au", "space_group": "Pm-3", "property": "orbital make-up of the electronic states", "method": {"name": "r²SCAN, with Löwdin's projections of the states", "program": "our DFT code", "known_error": "In our tests on 61 crystals, our DFT code and VASP agreed within 0.05 eV on a centre and 1 point on a share nine times in ten, but another choice of orbitals often changes a share by 10 to 60% of itself, and typically moves a centre by 0.1 eV, or by 0.3 for an early metal's d and 0.7 for a metal's p."}, "notes": ["Our DFT code projects the states on free atoms' orbitals, made orthogonal by Löwdin's method, and our own script averages over energy, so counts and shares are approximate.", "A shell's centre is the mean energy of the middle 80% of its filled states, over all its element's atoms, and its marks are the means around their 10% and 90% points. Its count includes its share of the bonds, so a formally empty shell has one too.", "Energies are from the Fermi level, and states are counted down to −12 eV, or −17 for V 3d. A shell may have gaps between its marks, so its centre is a mean and needn't be a level. Weight in a distant band can pull a mark far out, and the centre too.", "Densities of states are of both spins, and are converged to about 5%, except beside narrow peaks and in dips. Those at the Fermi level are averaged over about 0.1 eV, so beside a steep edge they take in its tail.", "The rest of the states lies in shells that aren't named, such as most elements' outer s, or in no orbital, as between the atoms. Most metals' empty p shells aren't projected on, so their neighbours' counts and shares take in part of that weight.", "These states are calculated without spin–orbit coupling, which would split Au 5d."], "values": {"filled_shells": {"V 3d": {"electrons_per_atom": 4.0, "centre_eV": -1.45, "lower_mark_eV": -3.4, "upper_mark_eV": -0.3}, "Au 5d": {"electrons_per_atom": 9.3, "centre_eV": -6.18, "lower_mark_eV": -6.4, "upper_mark_eV": -5.1}}, "states_at_the_fermi_level_per_eV_per_atom": 1.19, "mean_states_per_eV_per_atom_in_ranges_from_the_fermi_level": {"−1.5 to 0 eV": 1.52, "−0.3 to 0 eV": 1.4, "0 to 0.3 eV": 1.0, "0 to 1.5 eV": 0.96}, "shares_at_the_fermi_level_percent": {"V 3d": 89, "Au 5d": 2, "the rest": 8}, "states_at_the_fermi_level_per_eV_per_atom_of_its_element": {"V 3d": 1.22, "Au 5d": 0.21}}, "structure": {"cell": {"a": 4.793}, "sites": [["V", "1a", 0, 0, 0], ["V", "6f", 0.242, 0, 0.5], ["Au", "1b", 0.5, 0.5, 0.5]], "relaxed_in": "r²SCAN", "starting_structure": "a guess, made by putting other elements into another crystal's structure, and relaxing or resizing it with learned potentials"}, "ground_state": {"method": "r²SCAN", "program": "our DFT code", "energy_above_hull_meV_per_atom": 0, "magnetic_order": "none"}, "notes_on_the_results": {"notes": ["Within 1.5 eV of the Fermi level the density of states, per eV and atom and averaged over about 0.1 eV, is highest (2.20) at −1.25 eV. It stays above half of that from −1.58 to −0.68 eV, which reaches beyond those 1.5 eV. Within 1.5 eV of the Fermi level it is lowest (0.69) at +0.35 eV."]}, "run_times": {"this_property": ["Our DFT code, r²SCAN single point with density of states (8 atoms, 8×8×8 k-mesh, 14×14×14 k-mesh for the density of states): 31 s on 4 vCPUs (AMD EPYC)."]}}